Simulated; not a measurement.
{"formula": "FeTi6S12", "space_group": "C2/m", "property": "magnetic ground state among collinear orders", "method": {"name": "r²SCAN", "program": "dft", "known_error": "On metals of V to Ni other than oxides and halides in our tests, it told rightly whether a magnet has a net moment or is an antiferromagnet in 82 of 96, made strong magnets' net moments 14% too large on average, and gave moments to 13 of 22 that have no magnetic order. Its competing phases and elements may have used any of our builds. Put on one zero, their energies agreed within 0.13 meV per atom in nine of ten, but about one magnetic run in fifty ended in another state."}, "notes": ["The moments are spins alone, and a site's is that within a sphere whose radius is about 0.4 of its atom's shortest bond.", "A label such as Ti1 counts that element's sites, in the structure's order.", "Moments that are too large can reverse the polarisation's sign, as they do in iron.", "In our tests r²SCAN made most magnetic metals' net moments too large, a few by over half. A weak moment can be several times too large, and even a large one may not be real.", "Without a U, r²SCAN can turn an insulating sulfide or selenide with moments into a metal, as r²SCAN did GaV₄S₈ in our tests, though most such metals had no gap in HSE06 either."], "caution": "Some of these results are doubtful; see the notes after them.", "structure": {"cell": {"a": 12.972, "b": 10.263, "c": 5.939, "beta": 116.95}, "sites": [["Fe", "2a", 0, 0, 0], ["Ti", "4i", 0.2515, 0, 0.252], ["Ti", "8j", 0.2495, 0.3329, 0.2561], ["S", "4i", 0.1243, 0, 0.4584], ["S", "4i", 0.369, 0, 0.0323], ["S", "8j", 0.1259, 0.1684, 0.9607], ["S", "8j", 0.1279, 0.3336, 0.4621]], "relaxed_in": "r²SCAN", "starting_structure": "a guess, made by putting other elements into another crystal's structure, and relaxing or resizing it with learned potentials"}, "values": {"magnetic_order": "ferromagnetic", "kind_of_order_is_decided_in_this_method": true, "net_moment_μB_per_formula_unit": 2.42, "magnetisation_T": 0.08, "site_moments_μB": {"Fe": 3.27, "Ti1": -0.17, "Ti2": -0.16, "S1": 0.05, "S3": 0.04}, "spin_polarisation_at_fermi_level_percent": -28, "list_of_orders": [{"order": "parallel spins", "energy_meV_per_magnetic_atom": 0}, {"order": "spins opposed in none of the Fe–Fe pairs at 5.94 Å and 1/4 at 8.27 Å", "energy_meV_per_magnetic_atom": 12.2}, {"order": "spins opposed in none of the Fe–Fe pairs at 5.94 Å and half at 8.27 Å", "energy_meV_per_magnetic_atom": 24}, {"order": "spins opposed in all of the Fe–Fe pairs at 5.94 Å and all at 8.27 Å", "energy_meV_per_magnetic_atom": 38}]}, "ground_state": {"method": "r²SCAN", "program": "dft", "energy_above_hull_meV_per_atom": 0}, "notes_on_the_results": {"notes": ["By their coarse meshes of k-points, the list's energies can be several meV off.", "The polarisation is averaged over about 0.1 eV, and is negative since it favours the minority spin.", "This is the lowest state found from eight collinear starts. The list's distances and energies, per Fe, are from rougher runs with fewer k-points, on the structure relaxed from parallel spins. With the two compared states relaxed and with the full k-points, the best other state of short period (spins opposed in none of the pairs at 5.94 Å and half at 8.27 Å) lies 21 meV per Fe higher. An order that turns over less often, as with two layers up and two down, or unevenly, as with one spin in four, lies closer to parallel spins, at +10.3 meV per Fe with the full k-points, but isn't counted as the best other state. The list leaves out further states, from +45 up.", "It isn't a half-metal: the majority spin has a gap of 0.37 eV, but the Fermi level lies 0.21 eV above it."]}}